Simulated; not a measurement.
{"property": "segregation of a dopant, solute or vacancy to a planar fault", "host": "SiC", "host_structure": "4H", "fault": "quadruple Shockley stacking fault (4,4) on (0 0 0 1)", "guest": "O on a site of C, neutral", "series": ["Guests on sites of C at the quadruple Shockley stacking fault (4,4) on (0 0 0 1) in 4H-SiC"], "definition": "A segregation energy is that of the cell with the guest at a site, less that with it at the reference, 13.5 Å from the fault's middle. A negative one means that the fault binds the guest. The fault's numbers are Zhdanov's, counted towards the Si face. The record is for this charge alone, which needn't be the stable one. The perfect crystal has two unlike sites, and the reference is the lower, which is cubic. Far from the fault the hexagonal one lies 0.160 eV higher in r²SCAN, and that much of such a site's energy isn't the fault's doing.", "method": "r²SCAN in VASP 6.6.1, with plane waves and PAW, in a fixed periodic cell of 288 sites, in which the faults lie 30 Å apart and the guest 10.7 Å from its images. The learned potential PET-MAD, which knows no charge, relaxed 24 starts, with the guest or its neighbours pushed off each site. r²SCAN relaxed every atom, from each ideal site, and from six pushes of the guest or a neighbour, shaken and without symmetry. It took the PAW files C, Si and O, and our own optimiser moved the atoms. Any Bader charges are critic2's, on VASP's grid, and any moments are within the PAW spheres. The plane waves had a cutoff of 500 eV, with Gaussian smearing of 0.01 eV, and energies are taken to zero width. The k-mesh was 2×2×1, shifted off Γ. Each final structure was run with and without spin, unless it had closed shells and a gap of over 0.4 eV, and the lower state kept. HSE06 and PBEsol repeated the main sites as single points on r²SCAN's structures, at 500 and 500 eV. The structures were scaled by 1.001 for PBEsol, which brings the pure host to that functional's own volume. HSE06 began from r²SCAN's spin, at the one k-point (¼, ¼, ¼) and with a coarser grid for the orbitals, and its energies add r²SCAN's change from those to its own mesh and grid. There is no spin–orbit coupling, and no vibration or temperature. Neighbours are listed out to 2.30 Å, or to 1.22 times the nearest one's distance if that is more. The clean fault's and the perfect crystal's values are from smaller cells, with their own meshes and cutoffs.", "known_errors": "No segregation energy has been checked against a measurement. Wider or longer cells moved ten guests' energies by 0.003 eV (3%) on average, and at most by 0.019. A search with about three times the starts, and harder shakes, changed one of 32 cases drawn at random by over 0.01 eV: an interstitial H, by 0.08. None of those guests had a lone pair. Any checks and tests that are quoted were made in another program, our DFT code, on like cells. On 33 cases in semiconductors, the two programs' segregation energies differed on average by 0.005 eV (2%) in r²SCAN and 0.004 (2%) in HSE06, and at most by 0.04 of 1.5 eV.", "doubts": ["Some of these results are doubtful; see the notes after them."], "agreement": "The methods disagree on the sign. They span 0.184, or 228% of their mean size.", "lowest_site_near_the_fault": {"height_ang": 3.46}, "sites": [{"height_ang": 0.95, "r2SCAN": {"without_the_guest": {"stacking": "hexagonal", "neighbours_ang": "3 Si at 1.883, 1 Si at 1.893"}, "neighbours_ang": "1 Si at 1.828, 2 Si at 1.869", "move_off_the_site_ang": 0.33, "bader_charge_e": -1.7, "gap_on_a_mesh_that_misses_the_band_edges_eV": 0.36}}, {"height_ang": -1.58, "r2SCAN": {"without_the_guest": {"stacking": "cubic", "neighbours_ang": "4 Si at 1.885"}, "neighbours_ang": "2 Si at 1.877, 1 Si at 1.881", "move_off_the_site_ang": 0.28, "bader_charge_e": -1.7, "gap_on_a_mesh_that_misses_the_band_edges_eV": 0.25}}, {"height_ang": 3.46, "r2SCAN": {"without_the_guest": {"stacking": "cubic", "neighbours_ang": "4 Si at 1.884"}, "neighbours_ang": "1 Si at 1.849, 2 Si at 1.876", "move_off_the_site_ang": 0.29, "bader_charge_e": -1.7, "gap_on_a_mesh_that_misses_the_band_edges_eV": 0.46}}, {"height_ang": -4.09, "r2SCAN": {"without_the_guest": {"stacking": "cubic", "neighbours_ang": "3 Si at 1.883, 1 Si at 1.888"}, "neighbours_ang": "2 Si at 1.870, 1 Si at 1.874", "move_off_the_site_ang": 0.29, "bader_charge_e": -1.7, "gap_on_a_mesh_that_misses_the_band_edges_eV": 0.43}}, {"height_ang": 13.52, "role": "the reference", "stands_at_eV": 0.0, "r2SCAN": {"without_the_guest": {"stacking": "cubic", "neighbours_ang": "4 Si at 1.885"}, "neighbours_ang": "2 Si at 1.675", "move_off_the_site_ang": 0.71, "bader_charge_e": -1.7, "gap_on_a_mesh_that_misses_the_band_edges_eV": 1.42}}, {"height_ang": -14.15, "r2SCAN": {"without_the_guest": {"stacking": "hexagonal", "neighbours_ang": "3 Si at 1.883, 1 Si at 1.892"}, "neighbours_ang": "2 Si at 1.665", "move_off_the_site_ang": 0.77, "bader_charge_e": -1.7, "gap_on_a_mesh_that_misses_the_band_edges_eV": 1.5}}], "relaxation_volume_at_the_reference_from_the_cell's_pressure_r2SCAN_ang3": 2.8, "clean_fault_r2SCAN": {"energy_mJ_per_m2": -4.2, "expansion_along_the_normal_ang": -0.015, "volume_for_each_site_ang3": 10.31}, "perfect_crystal_r2SCAN": {"space_group": "P6_3mc (186)", "unstrained_cell_to_which_the_indices_refer": {"a_ang": 3.076, "b_ang": 3.076, "c_ang": 10.071, "alpha": 90.0, "beta": 90.0, "gamma": 120.0}, "bulk_modulus_at_fixed_shape_and_sites_GPa": 228, "unstrained_gap_on_its_own_denser_mesh_eV": 2.61}, "structures_r2SCAN": {"about": "The atoms are those nearest the guest, in Å from it, with z along the fault's normal.", "cell_ang": [[9.228, -5.328, 0.0], [0.0, 10.655, 0.0], [0.0, 0.0, 30.199]], "at_a_height_of_0.95_ang": ["O 0.000 0.000 0.000", "Si -0.222 -0.128 -1.810", "Si -0.233 1.694 0.753", "Si 1.351 -1.049 0.753", "C 1.290 2.522 0.119", "C 2.829 -0.143 0.119", "Si -2.321 -1.340 0.986", "C 1.289 -1.031 -2.388", "C -0.249 1.632 -2.388", "C 1.256 -2.786 0.114", "C -1.785 2.481 0.115", "C -0.261 1.601 2.604", "C 1.256 -1.026 2.604", "C -1.768 -1.021 -2.349", "Si 1.299 2.528 -1.772", "Si 2.838 -0.139 -1.772", "Si 2.825 1.631 0.758", "C -1.780 -2.866 0.100", "C -3.372 -0.108 0.100", "C -1.783 -1.029 2.714"], "at_the_reference": ["O 0.000 0.000 0.000", "Si -0.005 0.434 -1.617", "Si -0.005 -1.363 0.975", "Si 1.380 1.587 1.151", "Si -1.394 1.589 1.153", "C 1.563 -2.148 0.402", "C 1.564 -0.365 -2.157", "C -1.574 -2.147 0.402", "C -1.574 -0.365 -2.156", "Si 1.548 -2.130 -1.490", "Si -1.559 -2.129 -1.490", "C 2.952 0.599 0.436", "C -2.963 0.599 0.436", "C -0.005 2.274 -2.039", "C -0.006 -1.163 2.869", "Si 3.045 0.563 -1.458", "Si -3.055 0.564 -1.458", "Si 3.049 -1.190 1.052", "Si -3.061 -1.190 1.053"]}, "notes_on_the_results": {"doubts": ["The lowest form found isn't the same at every site, so a lower one may have been missed at some.", "Every method takes the structures that r²SCAN prefers. At one or more sites, HSE06 probably prefers another form, so from its own lowest structures its energies would differ.", "The guest or a neighbour lies off its site at the reference, and some sites have another form or direction, which feels its images differently. In five such cases, our DFT code's r²SCAN energies in a cell with twice the sites differed by 0.01 to 0.04 eV (2 to 28%) at the main site, and by up to 0.09 eV at others."]}, "run_times": ["r²SCAN relaxation of the perfect crystal, in VASP (8 atoms): 614 s on 16 vCPUs (AMD EPYC).", "r²SCAN relaxation of a fault, with single points of it and of the perfect crystal, in VASP (24 atoms): 314 s on 32 vCPUs (AMD EPYC).", "a search of a guest's sites and forms on the learned potential PET-MAD (288 atoms): 279 s on 16 vCPUs (AMD EPYC).", "r²SCAN runs of the wide cell without a guest, in VASP, 2 runs (288 atoms): 968 to 7,071 s each on 32 vCPUs (AMD EPYC).", "r²SCAN relaxation and single point of a guest at one site, in VASP, 42 runs (288 atoms): 6,552 to 47,398 s each on 32 vCPUs (AMD EPYC, Intel Xeon).", "HSE06 single points on r²SCAN's structures, in VASP, 4 runs (288 atoms): 2,268 to 3,853 s each on 32 vCPUs (AMD EPYC, Intel Xeon).", "PBEsol search for the perfect crystal's volume, in VASP (8 atoms): 41 s on 16 vCPUs (AMD EPYC).", "PBEsol single points on r²SCAN's structures, in VASP, 4 runs (288 atoms): 453 to 2,161 s each on 32 vCPUs (AMD EPYC, Intel Xeon)."]}